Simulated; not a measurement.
{"material": "P4₁2₁2 SiO₂(001) on Fm-3m Xe(100)", "family": "junctions of semiconductors and insulators", "design": {"substrate": "Xe", "film": "SiO2 P4_12_12", "fit": 1}, "method": "One abrupt interface between two stoichiometric slabs in vacuum, at 0 K, with the film strained to the substrate. Indices are on the axes of each space group's standard setting. Each crystal was relaxed beforehand in r²SCAN+rVV10 in VASP. The learned potential PET-MAD ranked its faces and endings, and with D3 chose the arrangement, and but for magnetic metals and some other magnets set the film's thinning and inner displacements and each slab's far face, which DFT holds as they are. r²SCAN+rVV10 in our DFT code (PAW, 480 eV, dipole correction) relaxed up to 6 Å on each side of the interface, and the same atoms of each slab alone, for up to three pairs of endings. The values are those of the pair with the highest work of separation less the cost of its two cuts, which is the potential's less what the bare slabs gain in DFT. That pair's bare film is then compared, by its shape, with a table, made once beforehand, of the substrates that this library's calculations relaxed for the same cut of its face. Here the most like of them lies clearly above the lowest in a cell that tiles this one, of those with no more paired anions. So the film is also started from that lowest slab, strained to fit, and relaxed and run in the same way as the search's. It ends 0.40 J/m² lower, so the work of separation, the film's bare levels and the dipole are that film's. The field that carries the film's band edges to the interface in the joined cell is still fitted with the search's own film. Band edges are those of the unstrained bulk crystals in HSE06, plus any spin–orbit shift, lined up by the atoms' potentials in each slab's middle, and followed to the interface along any field there. The spin–orbit shifts of Xe are from r²SCAN in VASP.", "check_against_measurements": {"summary": "The valence offsets were compared with published measurements on 103 pairs, whatever face was measured, and the conduction offsets on 40, many of them derived from measured gaps. They were 0.91 and 0.93 eV off (root mean square). Half of the valence offsets were within 0.38 eV, but 19 missed by over 1 eV, and the worst by 3.9 eV. Sorted afterwards, those with a face that is said to be made neutral by a partly filled plane, or with a warning of a field, did no better than predicting no change, and those with a gap of over 6 eV were about 1.2 eV off. The work and the dipole are unchecked. About a fifth of the library was added after this comparison: most of its magnets, ordered alloys and semimetals, every crystal of over 24 atoms, and those with Pr, Nd or a noble gas.", "properties": {"valence offset": {"bar": "missed, with a mean error in a change of 0.92 eV, against a bar of 0.35 and 1.76 for predicting no change", "least_change_taken_as_resolved": "0.95 eV"}, "conduction offset": {"bar": "missed, with a mean error in a change of 0.70 eV, against a bar of 0.35 and 1.42 for predicting no change", "least_change_taken_as_resolved": "0.95 eV"}}}, "known_limit": "Our DFT code often warns that a k-mesh, which is shifted off Γ, lacks the crystal's symmetry. For 107 bulk crystals with that warning, the HSE06 gaps were within 0.1 eV of VASP's. Its effect on the slabs is untested.", "warnings": ["Nothing tests how far the two crystals would react in time, or whether this interface could be grown. Other faces, endings or oxygen contents can give very different values."], "caution": "Some of these results are doubtful; see the notes after them.", "substrate": {"formula": "Xe", "space_group": "Fm-3m", "lattice_lengths_A": [6.121, 6.121, 6.121], "face": "(100)", "cells_in_the_ending": 1, "outer_planes_before_relaxing": "Xe, Xe at 3.1 Å", "hse06_gap_eV": 6.97, "r2scan_rvv10_gap_without_spin_orbit_coupling_eV": 6.83, "spin_orbit_coupling_included": true, "bare_ionisation_energy_eV": 7.96, "bare_electron_affinity_eV": 0.99}, "film": {"formula": "SiO2", "space_group": "P4_12_12", "lattice_lengths_A": [4.954, 4.954, 6.855], "face": "(001)", "cells_in_the_ending": 1, "outer_planes_before_relaxing": "O, Si at 0.4 Å, O at 0.9 Å, O at 1.7 Å", "on_the_relaxed_bare_face": "each element's outermost atom lies at a depth of 0.0 Å for O and 1.4 Å for Si", "note": "The lattice lengths are the unstrained crystal's, and the bare levels the strained film's.", "hse06_gap_eV": 7.56, "r2scan_rvv10_gap_without_spin_orbit_coupling_eV": 6.27, "spin_orbit_coupling_included": false, "bare_ionisation_energy_eV": 10.95, "bare_electron_affinity_eV": 3.39}, "fit": "4 cells of SiO₂(001) on 5 of Xe(100), with [010] along [01-3], in 93.7 Å² and 162 atoms; the film is strained by −2.3% and −2.3% in the plane and +0.4% along its normal", "values": {"valence_offset_eV": null, "conduction_offset_eV": null, "work_of_separation_J_per_m2": null, "shortest_distance_across_A": null, "interface_dipole_eV": null, "alignment": null}, "standard_errors": {}, "definitions": {"valence_offset_eV": "The film's valence edge less the substrate's.", "conduction_offset_eV": "The film's conduction edge less the substrate's.", "work_of_separation_J_per_m2": "The energy to part the interface into two relaxed slabs, with the film still strained.", "shortest_distance_across_A": "The shortest distance between an atom of the substrate and one of the film.", "interface_dipole_eV": "How far joining raises the film's levels against the substrate's, from where a common vacuum level puts them."}, "search": ["SiO₂ ends, before relaxing and in one cell of its face, in O, Si at 0.4 Å, O at 0.9 Å, O at 1.7 Å", "SiO₂ is chiral, and the search may have laid it in either hand"], "other_endings": null, "bonding": null, "structure": {"cell_A": [[4.328, 8.656, 0.0], [-8.656, 4.328, 0.0], [0.0, 0.0, 50.4]], "symbols": "Xe Xe Xe Xe Xe Xe Xe Xe Xe Xe Xe Xe Xe Xe Xe Xe Xe Xe Xe Xe Xe Xe Xe Xe Xe Xe Xe Xe Xe Xe O Si O O Si O O Si O O Si O O Si O O Si O O Si O O Si O O Si O O Si O O Si O O Si O O Si O O Si O O Si O O Si O O Si O O Si O O Si O O Si O O Si O O Si O O Si O O Si O O Si O O Si O O Si O O Si O O Si O O Si O O Si O O Si O O Si O O Si O O Si O O Si O O Si O O Si O O Si O O Si O O Si O O Si O O Si O O Si O", "substrate_atoms": 30, "positions_from_the_learned_potential_A": [[-2.19, 6.5, 6.61], [-4.34, 4.32, 9.77], [-2.16, 6.49, 12.89], [-4.33, 4.33, 15.95], [-2.1, 6.49, 19.16], [-3.89, 4.8, 24.04], [-2.19, 10.83, 6.61], [-4.34, 8.65, 9.77], [-2.16, 10.82, 12.89], [-4.33, 8.66, 15.95], [-2.05, 10.81, 19.06], [-4.16, 8.74, 22.11], [-6.52, 6.5, 6.61], [4.32, 8.65, 9.77], [-6.49, 6.49, 12.89], [0.0, 0.0, 15.95], [-6.4, 6.49, 19.13], [-8.35, 4.31, 22.19], [2.14, 6.5, 6.61], [-0.01, 4.32, 9.77], [2.16, 6.49, 12.89], [0.0, 4.33, 15.95], [2.2, 6.58, 19.15], [0.14, 4.37, 22.26], [-2.19, 2.17, 6.61], [-0.01, 8.65, 9.77], [-2.16, 2.16, 12.89], [0.0, 8.66, 15.95], [-2.13, 2.22, 19.25], [0.19, 8.79, 22.78], [-3.78, 6.89, 43.79], [-0.75, 4.92, 43.03], [0.21, 8.2, 42.89], [-1.11, 6.12, 42.02], [-0.62, 7.6, 41.63], [-1.89, 8.5, 41.23], [0.34, 7.55, 40.32], [-2.51, 9.21, 39.92], [-3.77, 6.16, 39.51], [-2.55, 8.25, 38.63], [-3.04, 6.77, 38.21], [-1.76, 5.89, 37.78], [-3.99, 6.84, 36.91], [-1.14, 5.16, 36.49], [0.14, 8.21, 36.06], [-1.07, 6.11, 35.19], [-0.59, 7.59, 34.77], [-1.86, 8.47, 34.34], [0.37, 7.52, 33.47], [-2.49, 9.2, 33.04], [-3.76, 6.15, 32.62], [-2.55, 8.25, 31.75], [-3.04, 6.77, 31.32], [-1.79, 5.87, 30.81], [-4.01, 6.87, 30.02], [-1.11, 5.13, 29.55], [0.06, 8.21, 29.31], [-0.95, 6.08, 28.25], [-0.61, 7.62, 27.96], [-1.87, 8.43, 27.46], [0.53, 7.77, 26.76], [-2.93, 8.14, 26.21], [-3.68, 6.72, 26.83], [-1.62, 11.22, 43.79], [1.41, 9.25, 43.03], [-1.96, 3.88, 42.89], [-3.27, 1.79, 42.02], [-2.78, 3.28, 41.63], [-4.06, 4.17, 41.23], [-1.83, 3.22, 40.32], [-4.67, 4.89, 39.92], [-1.61, 10.49, 39.51], [-4.72, 3.92, 38.63], [-0.87, 11.1, 38.21], [0.4, 10.21, 37.78], [-1.83, 11.16, 36.91], [1.03, 9.49, 36.49], [-2.03, 3.88, 36.06], [-3.24, 1.79, 35.19], [-2.75, 3.26, 34.77], [-4.03, 4.15, 34.34], [-1.8, 3.2, 33.47], [-4.65, 4.87, 33.04], [-1.6, 10.47, 32.62], [-4.72, 3.92, 31.75], [-0.87, 11.1, 31.32], [0.44, 10.23, 30.99], [-1.79, 11.17, 30.0], [0.99, 9.47, 29.69], [-1.97, 3.85, 29.08], [-3.31, 1.74, 28.37], [-2.72, 3.15, 27.84], [-3.99, 4.09, 27.42], [-1.91, 2.92, 26.49], [-4.49, 5.41, 26.72], [-2.43, 7.89, 24.79], [0.54, 4.73, 43.79], [-5.08, 7.09, 43.03], [-4.12, 10.37, 42.89], [-5.43, 8.28, 42.02], [-4.94, 9.77, 41.63], [2.44, 6.33, 41.23], [-3.99, 9.71, 40.32], [1.82, 7.05, 39.92], [0.56, 4.0, 39.51], [1.78, 6.08, 38.63], [1.29, 4.61, 38.21], [-6.09, 8.05, 37.78], [0.33, 4.67, 36.91], [-5.47, 7.32, 36.49], [-4.19, 10.38, 36.06], [-5.4, 8.28, 35.19], [-4.92, 9.75, 34.77], [2.47, 6.31, 34.34], [-3.96, 9.69, 33.47], [1.84, 7.04, 33.04], [0.56, 3.98, 32.62], [1.78, 6.08, 31.75], [1.29, 4.61, 31.32], [-6.09, 8.02, 30.99], [0.36, 4.65, 30.02], [-5.51, 7.35, 29.66], [-4.09, 10.33, 29.12], [-5.6, 8.38, 28.42], [-4.85, 9.69, 27.85], [2.69, 6.47, 27.37], [-4.03, 9.33, 26.53], [2.1, 7.79, 26.79], [-0.04, 2.03, 24.68], [2.71, 9.06, 43.79], [-2.92, 11.41, 43.03], [-6.29, 6.04, 42.89], [-7.6, 3.95, 42.02], [-7.11, 5.44, 41.63], [0.27, 2.01, 41.23], [-6.16, 5.38, 40.32], [-0.35, 2.72, 39.92], [2.72, 8.32, 39.51], [-0.39, 1.75, 38.63], [3.45, 8.94, 38.21], [-3.93, 12.38, 37.78], [2.5, 9.0, 36.91], [-3.3, 11.65, 36.49], [-6.35, 6.05, 36.06], [-7.56, 3.95, 35.19], [-7.08, 5.43, 34.77], [0.3, 1.98, 34.34], [-6.13, 5.36, 33.47], [-0.32, 2.71, 33.04], [2.73, 8.31, 32.62], [-0.39, 1.75, 31.75], [3.45, 8.94, 31.32], [-3.94, 12.36, 30.85], [2.49, 8.97, 30.02], [-3.27, 11.63, 29.58], [-6.39, 6.07, 29.2], [-7.53, 3.93, 28.28], [-7.14, 5.46, 27.9], [0.23, 1.94, 27.44], [-6.06, 5.45, 26.66], [-0.69, 1.9, 26.05], [2.92, 8.97, 26.24]], "relaxed_positions_A": [[-2.19, 6.5, 6.61], [-4.34, 4.32, 9.77], [-2.16, 6.49, 12.89], [-4.33, 4.33, 15.95], [-2.12, 6.5, 19.12], [-3.95, 4.94, 24.09], [-2.19, 10.83, 6.61], [-4.34, 8.65, 9.77], [-2.16, 10.82, 12.89], [-4.33, 8.66, 15.95], [-2.05, 10.8, 19.04], [-4.26, 8.71, 22.1], [-6.52, 6.5, 6.61], [4.32, 8.65, 9.77], [-6.49, 6.49, 12.89], [0.0, 0.0, 15.95], [-6.44, 6.53, 19.09], [-8.28, 4.26, 22.17], [2.14, 6.5, 6.61], [-0.01, 4.32, 9.77], [2.16, 6.49, 12.89], [0.0, 4.33, 15.95], [2.19, 6.58, 19.11], [0.02, 4.51, 22.32], [-2.19, 2.17, 6.61], [-0.01, 8.65, 9.77], [-2.16, 2.16, 12.89], [0.0, 8.66, 15.95], [-2.1, 2.2, 19.24], [0.33, 8.9, 22.89], [-3.78, 6.88, 43.75], [-0.75, 4.91, 43.0], [0.21, 8.2, 42.85], [-1.1, 6.11, 41.98], [-0.61, 7.59, 41.59], [-1.89, 8.49, 41.19], [0.34, 7.54, 40.28], [-2.51, 9.2, 39.88], [-3.77, 6.15, 39.48], [-2.55, 8.24, 38.6], [-3.04, 6.76, 38.17], [-1.76, 5.88, 37.75], [-3.99, 6.83, 36.88], [-1.14, 5.15, 36.45], [0.14, 8.2, 36.03], [-1.07, 6.11, 35.15], [-0.59, 7.58, 34.73], [-1.86, 8.47, 34.31], [0.37, 7.51, 33.43], [-2.49, 9.19, 33.01], [-3.76, 6.14, 32.58], [-2.55, 8.24, 31.71], [-3.04, 6.76, 31.29], [-1.79, 5.86, 30.79], [-4.01, 6.87, 29.99], [-1.11, 5.11, 29.51], [0.09, 8.19, 29.29], [-0.93, 6.06, 28.22], [-0.6, 7.61, 27.94], [-1.9, 8.42, 27.52], [0.53, 7.77, 26.74], [-2.94, 8.09, 26.25], [-3.75, 6.74, 26.89], [-1.62, 11.21, 43.75], [1.41, 9.24, 43.0], [-1.96, 3.87, 42.85], [-3.27, 1.78, 41.98], [-2.78, 3.27, 41.59], [-4.06, 4.16, 41.19], [-1.83, 3.21, 40.28], [-4.67, 4.88, 39.88], [-1.61, 10.48, 39.48], [-4.71, 3.91, 38.6], [-0.87, 11.09, 38.17], [0.4, 10.21, 37.75], [-1.83, 11.16, 36.88], [1.03, 9.48, 36.45], [-2.02, 3.88, 36.03], [-3.23, 1.78, 35.15], [-2.75, 3.25, 34.73], [-4.02, 4.14, 34.31], [-1.8, 3.19, 33.43], [-4.65, 4.86, 33.01], [-1.6, 10.47, 32.58], [-4.71, 3.91, 31.71], [-0.87, 11.09, 31.29], [0.44, 10.21, 30.96], [-1.79, 11.14, 29.98], [0.99, 9.47, 29.65], [-1.99, 3.84, 29.05], [-3.33, 1.75, 28.34], [-2.74, 3.15, 27.8], [-3.99, 4.1, 27.37], [-1.89, 2.91, 26.47], [-4.5, 5.4, 26.62], [-2.37, 7.8, 24.87], [0.55, 4.72, 43.75], [-5.08, 7.08, 43.0], [-4.12, 10.36, 42.85], [-5.43, 8.27, 41.98], [-4.94, 9.76, 41.59], [2.44, 6.32, 41.19], [-3.99, 9.7, 40.28], [1.82, 7.04, 39.88], [0.56, 3.99, 39.48], [1.78, 6.07, 38.6], [1.29, 4.6, 38.17], [-6.09, 8.04, 37.75], [0.34, 4.66, 36.88], [-5.46, 7.32, 36.45], [-4.19, 10.37, 36.03], [-5.4, 8.27, 35.15], [-4.91, 9.74, 34.73], [2.47, 6.3, 34.31], [-3.96, 9.68, 33.43], [1.84, 7.03, 33.01], [0.57, 3.97, 32.58], [1.78, 6.07, 31.71], [1.29, 4.6, 31.29], [-6.08, 8.01, 30.96], [0.35, 4.62, 29.99], [-5.51, 7.34, 29.62], [-4.11, 10.32, 29.09], [-5.63, 8.39, 28.39], [-4.86, 9.68, 27.81], [2.7, 6.47, 27.31], [-4.02, 9.32, 26.52], [2.09, 7.78, 26.72], [0.06, 2.05, 24.73], [2.71, 9.05, 43.75], [-2.91, 11.4, 43.0], [-6.28, 6.03, 42.85], [-7.6, 3.94, 41.98], [-7.11, 5.43, 41.59], [0.27, 2.0, 41.19], [-6.15, 5.37, 40.28], [-0.34, 2.71, 39.88], [2.72, 8.31, 39.48], [-0.39, 1.74, 38.6], [3.46, 8.93, 38.17], [-3.93, 12.37, 37.75], [2.5, 8.99, 36.88], [-3.3, 11.64, 36.45], [-6.35, 6.04, 36.03], [-7.56, 3.94, 35.15], [-7.08, 5.42, 34.73], [0.3, 1.97, 34.31], [-6.12, 5.35, 33.43], [-0.32, 2.7, 33.01], [2.73, 8.3, 32.58], [-0.39, 1.74, 31.71], [3.46, 8.93, 31.29], [-3.94, 12.35, 30.83], [2.49, 8.98, 29.98], [-3.27, 11.62, 29.54], [-6.38, 6.05, 29.18], [-7.52, 3.92, 28.26], [-7.14, 5.45, 27.88], [0.21, 1.92, 27.48], [-6.09, 5.44, 26.63], [-0.66, 1.89, 26.06], [2.92, 8.98, 26.24]], "largest_force_eV_per_A": 0.056}, "notes_on_the_results": {"warnings": ["Alone, the slab of SiO₂ has states deep in its gap, as a face that isn't fully reconstructed does. Its bare levels, the dipole and the work may therefore be far from a real surface's, and so may the line-up where the crystals hardly bond.", "The joined cell has rearranged, moving an atom of Xe in Xe by 2.1 Å and an atom of O in SiO₂ by 2.9 Å, and another search could end elsewhere.", "Alone, the slab of SiO₂ has rearranged, moving an atom of O by 2.7 Å. Its bare levels are that slab's, and the work is measured against it.", "The joined cell is the search's own, and wasn't started again from the lower bare film, so it may not be the lowest. A lower one would have a higher work, and could have another line-up and dipole.", "The comparison with measurements had each search's own bare slabs and joined cell, so it doesn't test a work that is found this way."], "why_null": "Values of valence_offset_eV, conduction_offset_eV, work_of_separation_J_per_m2, interface_dipole_eV, alignment, shortest_distance_across_A, other_endings and bonding that aren't known to be sound are left out."}, "run_times": ["structure search with the learned potential PET-MAD and D3 (162 atoms): 699 s on 16 vCPUs (AMD EPYC).", "r²SCAN+rVV10 potentials and edges of a bulk crystal in our DFT code, 2 runs (1 to 12 atoms): 4 s each on 16 vCPUs (AMD EPYC).", "HSE06 band edges of a bulk crystal in our DFT code, 2 runs (1 to 12 atoms): 6 to 8 s each on 16 vCPUs (AMD EPYC).", "r²SCAN+rVV10 relaxation of a slab in our DFT code, 5 runs (30 to 162 atoms): 32 to 416 s each on 16 vCPUs (AMD EPYC, Intel Xeon).", "r²SCAN+rVV10 single point of a slab in our DFT code, 5 runs (30 to 162 atoms): 38 to 110 s each on 16 vCPUs (Intel Xeon).", "r²SCAN+rVV10 relaxation of the film that starts from the table's slab in our DFT code (132 atoms): 183 s on 16 vCPUs (Intel Xeon).", "r²SCAN+rVV10 single point of the film that starts from the table's slab in our DFT code (132 atoms): 79 s on 16 vCPUs (Intel Xeon).", "HSE06 band edges of Xe, at listed points and over the zone, in our DFT code (1 atoms): 8 s on 16 vCPUs (Intel Xeon).", "HSE06 band edges of SiO₂, at listed points and over the zone, in our DFT code (12 atoms): 13 s on 16 vCPUs (AMD EPYC)."]}